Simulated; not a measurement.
{"series": "Thermal ALD from MoCp(CO)2(NO) and CH3OH", "what_changes": "the film or its face", "about": "These values are gathered from the members' own records, and the series may have further members that aren't given here. A pair of members is compared in the methods that have both. The methods disagree on it if two put it in opposite orders, each by more than any stated margin, and it's otherwise too close to tell if one is within that margin. Signs are counted likewise. A percentage is null where the mean size is within the margin. Agreement between methods doesn't show that they're right.", "quantities": [{"quantity": "the lowest temperature at which one dose of the precursor by itself leaves a C atom a nm² in broken ligands, in K", "methods_and_checks": ["Our own mean-field simulations of thermal ALD on one face of the film, every 25 °C from 50 to 650 °C, with rate constants from plane-wave DFT: rev-vdW-DF2's structures and vibrations, and each functional's single points. Doses are 10 Pa of the precursor for 2 s and 100 Pa of each co-reactant for 10 s. optB88-vdW is close kin to rev-vdW-DF2, and RPBE has no dispersion, which can give a molecule a false barrier to landing. The model has only the film's own surface and buries free carbon only where a quantity says so, so it can miss the decomposition that ends a real window. It assumes that by-products never return, so that an uphill cycle can run, that a dose of Si or B limits itself, and that just one layer of a compound film can react in a cycle, and mixes freely. It also assumes that H and a co-reactant's own species don't crowd the precursor's, though in DFT's layers they do. Many windows rest on that, so a note gives rev-vdW-DF2's value with shared crowding where it differs. Each cycle has its own list of steps, whose choice can change a carbon-bearing precursor's growth hundreds of times, and decide whether there is any. A full layer can jam, since a step's products need their whole size in it, which can give a false lack of growth. Growth can be very sensitive to those sizes: making one residue 7% smaller cut one cycle's a hundredfold, and giving fragments that differ only in H their own sizes, in place of one, moved some onsets by over 200 K, in several functionals alike. Growth counts as the film's where it's near its composition, the precursor doesn't go on depositing with its residues, and no one foreign solid stays favoured, with over one atom a nm² of its foreign elements on the face, through all the doses (in unlimited growth, the precursor's) of the last cycle, or of most of the last ones where they swing. One usually is after some dose, so a real film may be impure. Growth doesn't count as self-limited where a longer dose of the precursor, or of a co-reactant with Al or Zn, was found to raise the deposit steeply, to several layers. All four functionals put every checked deposition from a halide, a carbonyl or RuO4 too far uphill, by about half of its enthalpy's mean size, so a lack of growth, or etching, may be false even where they agree. This model missed our pass mark against published processes (70% of each outcome right, and temperatures within 50 K, better than guessing their median and 75% in order). So did an earlier version, whose cases guided its changes. It ran at its own doses, on flat faces, and is fitted to no case, but wasn't built blind to any. Growth counted, self-limited or not, at any temperature that the paper tried, unless one foreign solid stayed favoured. The figures are rev-vdW-DF2's. Its new cases are too few for a pass. Of 6 processes that grew the metal, it grew it in 3, but all of those are just old cases with one more dose. In 6 that grew an oxide or a nitride, it grew no metal, but nothing else either. For 7 precursors, its temperatures of decomposition were a mean 219 K from the published ones (42% of the absolute temperature; +162 K with its sign), or 120 K (23%; +40 K) if their carbon can become graphite, against 85 K for guessing their median. Many of the published ones are only upper bounds, and one is disputed. On the old cases, which are no test of the changes, it grew the metal in 19 of the 24 that did (RPBE in 4, and rev-vdW-DF2 in 2 if every adsorbate crowds every other), and wrongly in 3 of the 11 that didn't. It was off by 78 K (16%; +58 K) in 18 lowest reported temperatures of growth, against 47 K for guessing, and by 267 K (50%; +255 K) in 8 of decomposition, or 126 K (24%; +37 K) with graphite, against 86 K. Temperatures outside 50 to 650 °C count as those ends, and without graphite 9 of the 15 precursors didn't decompose below 650 °C. Most of the processes that grew the metal burn the ligands of Ru, Rh or Ir, and none confirms the model's growth from a chloride, or of a silicide or an aluminide. The model also missed our pass mark on published processes for Co, Cu, Ni, Pt, W and four nitrides, with no silicide or aluminide among them. They were listed beforehand, but the model was then changed after runs on closely related cycles, and a few weren't calculated. In rev-vdW-DF2 it grew the metal in 13 of 15 that did (7 if every adsorbate crowds every other, and 4 in RPBE), though two of those were only a Cu precursor's own decomposition. The count stayed at 13 until more of nitrogen's steps were added, which made it 14, but that came after these results had been seen, so the gain is no test. It grew the metal in just 2 of 12 more that had been set aside as poorer tests. It grew a conducting nitride in 2 of 10 that did, and only from 450 °C. Of 28 that gave an oxide, another nitride or nothing, it wrongly grew the conductor in 11 (4 with that crowding), and nothing in 14. With O₂ or O₃ as the only co-reactant, all 12 processes of Co, Cu, Ni and W really gave oxides, but it gave the metal in 7. It was off by a mean 122 K (23% of the absolute temperature; +89 K with its sign) in 11 lowest reported temperatures of growth, most of all on the nitrides, against 79 K for guessing their median. In 11 temperatures of decomposition, many only bounds and none on Cu or Ni, it was off by 264 K (51%; +264 K), or 135 K (26%; +84 K) with graphite, against 66 K. Those figures count as 650 °C the 2 that didn't grow below that, and the 7 that didn't decompose (1 with graphite)."], "members": [{"member": "Mo(110)", "note": "With shared crowding, 698 K. The precursor's carbon has no sink in the model's main runs, so any that stays shuts the face, and limits the growth by assumption. A lack of deposition by the precursor alone, or a window's upper end, is therefore no sign that it's stable. In the other limit, if its carbon can also become graphite with no barrier, which may be too easy, the precursor alone first goes on depositing at 575 °C in rev-vdW-DF2. Only bare C atoms and chains become graphite, so any other fragments can jam the face, and delay that by over 100 K.", "rev-vdW-DF2": 673.0, "r²SCAN+rVV10": 723.0, "optB88-vdW": 698.0, "RPBE": 648.0}, {"member": "Mo(111)", "note": "With shared crowding, 398 K. As the precursor lands, a ligand already lets go of much of its hold on the metal, so its binding includes that, and its first barriers aren't those of the whole molecule. Whether a search finds such a form is partly chance, and can make similar precursors' binding differ by over 2 eV. The precursor's carbon has no sink in the model's main runs, so any that stays shuts the face, and limits the growth by assumption. A lack of deposition by the precursor alone, or a window's upper end, is therefore no sign that it's stable. In the other limit, if its carbon can also become graphite with no barrier, which may be too easy, the precursor alone first goes on depositing at 300 °C in rev-vdW-DF2. Only bare C atoms and chains become graphite, so any other fragments can jam the face, and delay that by over 100 K.", "rev-vdW-DF2": 373.0, "r²SCAN+rVV10": 398.0, "optB88-vdW": 398.0, "RPBE": 423.0}, {"member": "Mo(321)", "note": "Perhaps lower in rev-vdW-DF2, r²SCAN+rVV10 and optB88-vdW. In the model all sites are alike, and each fragment and top has the best place that was found, so on this face every site can act as the step's edge, and the terraces have no paths of their own. The precursor's carbon has no sink in the model's main runs, so any that stays shuts the face, and limits the growth by assumption. A lack of deposition by the precursor alone, or a window's upper end, is therefore no sign that it's stable. In the other limit, if its carbon can also become graphite with no barrier, which may be too easy, the precursor alone first goes on depositing at 525 °C in rev-vdW-DF2. Only bare C atoms and chains become graphite, so any other fragments can jam the face, and delay that by over 100 K. Near or below the simulated amounts of C*, DFT's layers rebuild the face or react, so their saturation is unsure, and a real face may go on reacting.", "rev-vdW-DF2": 323.0, "r²SCAN+rVV10": 323.0, "optB88-vdW": 323.0, "RPBE": 373.0}], "agreement": {"margin": 25.0, "all methods but RPBE": {"on_each_member's_sign": {"agree": 3, "disagree": 0}, "on_each_pair's_order": {"agree": 3, "disagree": 0}}, "all methods": {"on_each_member's_sign": {"agree": 3, "disagree": 0}, "on_each_pair's_order": {"agree": 3, "disagree": 0}}, "r²SCAN+rVV10 against rev-vdW-DF2": {"on_each_member's_sign": {"agree": 3, "disagree": 0}, "on_each_pair's_order": {"agree": 3, "disagree": 0}, "mean_difference": 25.0, "mean_absolute_difference_as_percent_of_the_mean_size": 5.5, "mean_absolute_difference_in_changes_between_members_as_percent_of_their_mean_size": 14.3}, "optB88-vdW against rev-vdW-DF2": {"on_each_member's_sign": {"agree": 3, "disagree": 0}, "on_each_pair's_order": {"agree": 3, "disagree": 0}, "mean_difference": 16.7, "mean_absolute_difference_as_percent_of_the_mean_size": 3.7, "mean_absolute_difference_in_changes_between_members_as_percent_of_their_mean_size": 7.1}, "RPBE against rev-vdW-DF2": {"on_each_member's_sign": {"agree": 3, "disagree": 0}, "on_each_pair's_order": {"agree": 3, "disagree": 0}, "mean_difference": 25.0, "mean_absolute_difference_as_percent_of_the_mean_size": 9.1, "mean_absolute_difference_in_changes_between_members_as_percent_of_their_mean_size": 21.4}}}, {"quantity": "the lowest temperature at which the precursor by itself goes on depositing if its carbon can also become graphite with no barrier, in K", "methods_and_checks": ["Our own mean-field simulations of thermal ALD on one face of the film, every 25 °C from 50 to 650 °C, with rate constants from plane-wave DFT: rev-vdW-DF2's structures and vibrations, and each functional's single points. Doses are 10 Pa of the precursor for 2 s and 100 Pa of each co-reactant for 10 s. optB88-vdW is close kin to rev-vdW-DF2, and RPBE has no dispersion, which can give a molecule a false barrier to landing. The model has only the film's own surface and buries free carbon only where a quantity says so, so it can miss the decomposition that ends a real window. It assumes that by-products never return, so that an uphill cycle can run, that a dose of Si or B limits itself, and that just one layer of a compound film can react in a cycle, and mixes freely. It also assumes that H and a co-reactant's own species don't crowd the precursor's, though in DFT's layers they do. Many windows rest on that, so a note gives rev-vdW-DF2's value with shared crowding where it differs. Each cycle has its own list of steps, whose choice can change a carbon-bearing precursor's growth hundreds of times, and decide whether there is any. A full layer can jam, since a step's products need their whole size in it, which can give a false lack of growth. Growth can be very sensitive to those sizes: making one residue 7% smaller cut one cycle's a hundredfold, and giving fragments that differ only in H their own sizes, in place of one, moved some onsets by over 200 K, in several functionals alike. Growth counts as the film's where it's near its composition, the precursor doesn't go on depositing with its residues, and no one foreign solid stays favoured, with over one atom a nm² of its foreign elements on the face, through all the doses (in unlimited growth, the precursor's) of the last cycle, or of most of the last ones where they swing. One usually is after some dose, so a real film may be impure. Growth doesn't count as self-limited where a longer dose of the precursor, or of a co-reactant with Al or Zn, was found to raise the deposit steeply, to several layers. All four functionals put every checked deposition from a halide, a carbonyl or RuO4 too far uphill, by about half of its enthalpy's mean size, so a lack of growth, or etching, may be false even where they agree. This model missed our pass mark against published processes (70% of each outcome right, and temperatures within 50 K, better than guessing their median and 75% in order). So did an earlier version, whose cases guided its changes. It ran at its own doses, on flat faces, and is fitted to no case, but wasn't built blind to any. Growth counted, self-limited or not, at any temperature that the paper tried, unless one foreign solid stayed favoured. The figures are rev-vdW-DF2's. Its new cases are too few for a pass. Of 6 processes that grew the metal, it grew it in 3, but all of those are just old cases with one more dose. In 6 that grew an oxide or a nitride, it grew no metal, but nothing else either. For 7 precursors, its temperatures of decomposition were a mean 219 K from the published ones (42% of the absolute temperature; +162 K with its sign), or 120 K (23%; +40 K) if their carbon can become graphite, against 85 K for guessing their median. Many of the published ones are only upper bounds, and one is disputed. On the old cases, which are no test of the changes, it grew the metal in 19 of the 24 that did (RPBE in 4, and rev-vdW-DF2 in 2 if every adsorbate crowds every other), and wrongly in 3 of the 11 that didn't. It was off by 78 K (16%; +58 K) in 18 lowest reported temperatures of growth, against 47 K for guessing, and by 267 K (50%; +255 K) in 8 of decomposition, or 126 K (24%; +37 K) with graphite, against 86 K. Temperatures outside 50 to 650 °C count as those ends, and without graphite 9 of the 15 precursors didn't decompose below 650 °C. Most of the processes that grew the metal burn the ligands of Ru, Rh or Ir, and none confirms the model's growth from a chloride, or of a silicide or an aluminide. The model also missed our pass mark on published processes for Co, Cu, Ni, Pt, W and four nitrides, with no silicide or aluminide among them. They were listed beforehand, but the model was then changed after runs on closely related cycles, and a few weren't calculated. In rev-vdW-DF2 it grew the metal in 13 of 15 that did (7 if every adsorbate crowds every other, and 4 in RPBE), though two of those were only a Cu precursor's own decomposition. The count stayed at 13 until more of nitrogen's steps were added, which made it 14, but that came after these results had been seen, so the gain is no test. It grew the metal in just 2 of 12 more that had been set aside as poorer tests. It grew a conducting nitride in 2 of 10 that did, and only from 450 °C. Of 28 that gave an oxide, another nitride or nothing, it wrongly grew the conductor in 11 (4 with that crowding), and nothing in 14. With O₂ or O₃ as the only co-reactant, all 12 processes of Co, Cu, Ni and W really gave oxides, but it gave the metal in 7. It was off by a mean 122 K (23% of the absolute temperature; +89 K with its sign) in 11 lowest reported temperatures of growth, most of all on the nitrides, against 79 K for guessing their median. In 11 temperatures of decomposition, many only bounds and none on Cu or Ni, it was off by 264 K (51%; +264 K), or 135 K (26%; +84 K) with graphite, against 66 K. Those figures count as 650 °C the 2 that didn't grow below that, and the 7 that didn't decompose (1 with graphite)."], "members": [{"member": "Mo(110)", "note": "The precursor's carbon has no sink in the model's main runs, so any that stays shuts the face, and limits the growth by assumption. A lack of deposition by the precursor alone, or a window's upper end, is therefore no sign that it's stable. In the other limit, if its carbon can also become graphite with no barrier, which may be too easy, the precursor alone first goes on depositing at 575 °C in rev-vdW-DF2. Only bare C atoms and chains become graphite, so any other fragments can jam the face, and delay that by over 100 K.", "rev-vdW-DF2": 848.0, "r²SCAN+rVV10": 923.0, "optB88-vdW": 823.0, "RPBE": 873.0}, {"member": "Mo(111)", "note": "With shared crowding, 598 K. As the precursor lands, a ligand already lets go of much of its hold on the metal, so its binding includes that, and its first barriers aren't those of the whole molecule. Whether a search finds such a form is partly chance, and can make similar precursors' binding differ by over 2 eV. The precursor's carbon has no sink in the model's main runs, so any that stays shuts the face, and limits the growth by assumption. A lack of deposition by the precursor alone, or a window's upper end, is therefore no sign that it's stable. In the other limit, if its carbon can also become graphite with no barrier, which may be too easy, the precursor alone first goes on depositing at 300 °C in rev-vdW-DF2. Only bare C atoms and chains become graphite, so any other fragments can jam the face, and delay that by over 100 K.", "rev-vdW-DF2": 573.0, "r²SCAN+rVV10": 598.0, "optB88-vdW": 498.0, "RPBE": 673.0}, {"member": "Mo(321)", "note": "In the model all sites are alike, and each fragment and top has the best place that was found, so on this face every site can act as the step's edge, and the terraces have no paths of their own. The precursor's carbon has no sink in the model's main runs, so any that stays shuts the face, and limits the growth by assumption. A lack of deposition by the precursor alone, or a window's upper end, is therefore no sign that it's stable. In the other limit, if its carbon can also become graphite with no barrier, which may be too easy, the precursor alone first goes on depositing at 525 °C in rev-vdW-DF2. Only bare C atoms and chains become graphite, so any other fragments can jam the face, and delay that by over 100 K. Near or below the simulated amounts of C*, DFT's layers rebuild the face or react, so their saturation is unsure, and a real face may go on reacting.", "rev-vdW-DF2": 798.0, "r²SCAN+rVV10": 873.0, "optB88-vdW": 798.0, "RPBE": 673.0}], "agreement": {"margin": 25.0, "all methods but RPBE": {"on_each_member's_sign": {"agree": 3, "disagree": 0}, "on_each_pair's_order": {"agree": 2, "disagree": 0, "too_close_to_tell": 1}}, "all methods": {"on_each_member's_sign": {"agree": 3, "disagree": 0}, "on_each_pair's_order": {"agree": 1, "disagree": 0, "too_close_to_tell": 2}}, "r²SCAN+rVV10 against rev-vdW-DF2": {"on_each_member's_sign": {"agree": 3, "disagree": 0}, "on_each_pair's_order": {"agree": 3, "disagree": 0}, "mean_difference": 58.3, "mean_absolute_difference_as_percent_of_the_mean_size": 7.9, "mean_absolute_difference_in_changes_between_members_as_percent_of_their_mean_size": 18.2}, "optB88-vdW against rev-vdW-DF2": {"on_each_member's_sign": {"agree": 3, "disagree": 0}, "on_each_pair's_order": {"agree": 2, "disagree": 0, "too_close_to_tell": 1}, "mean_difference": -33.3, "mean_absolute_difference_as_percent_of_the_mean_size": 4.5, "mean_absolute_difference_in_changes_between_members_as_percent_of_their_mean_size": 27.3}, "RPBE against rev-vdW-DF2": {"on_each_member's_sign": {"agree": 3, "disagree": 0}, "on_each_pair's_order": {"agree": 2, "disagree": 0, "too_close_to_tell": 1}, "mean_difference": 0.0, "mean_absolute_difference_as_percent_of_the_mean_size": 11.3, "mean_absolute_difference_in_changes_between_members_as_percent_of_their_mean_size": 81.8}}}, {"quantity": "the width of the film's window of self-limited growth up to 400 °C, in K (25 for each temperature in it)", "methods_and_checks": ["Our own mean-field simulations of thermal ALD on one face of the film, every 25 °C from 50 to 650 °C, with rate constants from plane-wave DFT: rev-vdW-DF2's structures and vibrations, and each functional's single points. Doses are 10 Pa of the precursor for 2 s and 100 Pa of each co-reactant for 10 s. optB88-vdW is close kin to rev-vdW-DF2, and RPBE has no dispersion, which can give a molecule a false barrier to landing. The model has only the film's own surface and buries free carbon only where a quantity says so, so it can miss the decomposition that ends a real window. It assumes that by-products never return, so that an uphill cycle can run, that a dose of Si or B limits itself, and that just one layer of a compound film can react in a cycle, and mixes freely. It also assumes that H and a co-reactant's own species don't crowd the precursor's, though in DFT's layers they do. Many windows rest on that, so a note gives rev-vdW-DF2's value with shared crowding where it differs. Each cycle has its own list of steps, whose choice can change a carbon-bearing precursor's growth hundreds of times, and decide whether there is any. A full layer can jam, since a step's products need their whole size in it, which can give a false lack of growth. Growth can be very sensitive to those sizes: making one residue 7% smaller cut one cycle's a hundredfold, and giving fragments that differ only in H their own sizes, in place of one, moved some onsets by over 200 K, in several functionals alike. Growth counts as the film's where it's near its composition, the precursor doesn't go on depositing with its residues, and no one foreign solid stays favoured, with over one atom a nm² of its foreign elements on the face, through all the doses (in unlimited growth, the precursor's) of the last cycle, or of most of the last ones where they swing. One usually is after some dose, so a real film may be impure. Growth doesn't count as self-limited where a longer dose of the precursor, or of a co-reactant with Al or Zn, was found to raise the deposit steeply, to several layers. All four functionals put every checked deposition from a halide, a carbonyl or RuO4 too far uphill, by about half of its enthalpy's mean size, so a lack of growth, or etching, may be false even where they agree. This model missed our pass mark against published processes (70% of each outcome right, and temperatures within 50 K, better than guessing their median and 75% in order). So did an earlier version, whose cases guided its changes. It ran at its own doses, on flat faces, and is fitted to no case, but wasn't built blind to any. Growth counted, self-limited or not, at any temperature that the paper tried, unless one foreign solid stayed favoured. The figures are rev-vdW-DF2's. Its new cases are too few for a pass. Of 6 processes that grew the metal, it grew it in 3, but all of those are just old cases with one more dose. In 6 that grew an oxide or a nitride, it grew no metal, but nothing else either. For 7 precursors, its temperatures of decomposition were a mean 219 K from the published ones (42% of the absolute temperature; +162 K with its sign), or 120 K (23%; +40 K) if their carbon can become graphite, against 85 K for guessing their median. Many of the published ones are only upper bounds, and one is disputed. On the old cases, which are no test of the changes, it grew the metal in 19 of the 24 that did (RPBE in 4, and rev-vdW-DF2 in 2 if every adsorbate crowds every other), and wrongly in 3 of the 11 that didn't. It was off by 78 K (16%; +58 K) in 18 lowest reported temperatures of growth, against 47 K for guessing, and by 267 K (50%; +255 K) in 8 of decomposition, or 126 K (24%; +37 K) with graphite, against 86 K. Temperatures outside 50 to 650 °C count as those ends, and without graphite 9 of the 15 precursors didn't decompose below 650 °C. Most of the processes that grew the metal burn the ligands of Ru, Rh or Ir, and none confirms the model's growth from a chloride, or of a silicide or an aluminide. The model also missed our pass mark on published processes for Co, Cu, Ni, Pt, W and four nitrides, with no silicide or aluminide among them. They were listed beforehand, but the model was then changed after runs on closely related cycles, and a few weren't calculated. In rev-vdW-DF2 it grew the metal in 13 of 15 that did (7 if every adsorbate crowds every other, and 4 in RPBE), though two of those were only a Cu precursor's own decomposition. The count stayed at 13 until more of nitrogen's steps were added, which made it 14, but that came after these results had been seen, so the gain is no test. It grew the metal in just 2 of 12 more that had been set aside as poorer tests. It grew a conducting nitride in 2 of 10 that did, and only from 450 °C. Of 28 that gave an oxide, another nitride or nothing, it wrongly grew the conductor in 11 (4 with that crowding), and nothing in 14. With O₂ or O₃ as the only co-reactant, all 12 processes of Co, Cu, Ni and W really gave oxides, but it gave the metal in 7. It was off by a mean 122 K (23% of the absolute temperature; +89 K with its sign) in 11 lowest reported temperatures of growth, most of all on the nitrides, against 79 K for guessing their median. In 11 temperatures of decomposition, many only bounds and none on Cu or Ni, it was off by 264 K (51%; +264 K), or 135 K (26%; +84 K) with graphite, against 66 K. Those figures count as 650 °C the 2 that didn't grow below that, and the 7 that didn't decompose (1 with graphite)."], "members": [{"member": "Mo(110)", "note": "The precursor's carbon has no sink in the model's main runs, so any that stays shuts the face, and limits the growth by assumption. A lack of deposition by the precursor alone, or a window's upper end, is therefore no sign that it's stable. In the other limit, if its carbon can also become graphite with no barrier, which may be too easy, the precursor alone first goes on depositing at 575 °C in rev-vdW-DF2. Only bare C atoms and chains become graphite, so any other fragments can jam the face, and delay that by over 100 K.", "rev-vdW-DF2": 0.0, "r²SCAN+rVV10": 0.0, "optB88-vdW": 0.0, "RPBE": 0.0}, {"member": "Mo(111)", "note": "As the precursor lands, a ligand already lets go of much of its hold on the metal, so its binding includes that, and its first barriers aren't those of the whole molecule. Whether a search finds such a form is partly chance, and can make similar precursors' binding differ by over 2 eV. The precursor's carbon has no sink in the model's main runs, so any that stays shuts the face, and limits the growth by assumption. A lack of deposition by the precursor alone, or a window's upper end, is therefore no sign that it's stable. In the other limit, if its carbon can also become graphite with no barrier, which may be too easy, the precursor alone first goes on depositing at 300 °C in rev-vdW-DF2. Only bare C atoms and chains become graphite, so any other fragments can jam the face, and delay that by over 100 K.", "rev-vdW-DF2": 0.0, "r²SCAN+rVV10": 0.0, "optB88-vdW": 0.0, "RPBE": 0.0}, {"member": "Mo(321)", "note": "In the model all sites are alike, and each fragment and top has the best place that was found, so on this face every site can act as the step's edge, and the terraces have no paths of their own. The precursor's carbon has no sink in the model's main runs, so any that stays shuts the face, and limits the growth by assumption. A lack of deposition by the precursor alone, or a window's upper end, is therefore no sign that it's stable. In the other limit, if its carbon can also become graphite with no barrier, which may be too easy, the precursor alone first goes on depositing at 525 °C in rev-vdW-DF2. Only bare C atoms and chains become graphite, so any other fragments can jam the face, and delay that by over 100 K. Near or below the simulated amounts of C*, DFT's layers rebuild the face or react, so their saturation is unsure, and a real face may go on reacting.", "rev-vdW-DF2": 0.0, "r²SCAN+rVV10": 0.0, "optB88-vdW": 0.0, "RPBE": 0.0}], "agreement": {"margin": 25.0, "all methods but RPBE": {"on_each_member's_sign": {"agree": 0, "disagree": 0, "too_close_to_tell": 3}, "on_each_pair's_order": {"agree": 0, "disagree": 0, "too_close_to_tell": 3}}, "all methods": {"on_each_member's_sign": {"agree": 0, "disagree": 0, "too_close_to_tell": 3}, "on_each_pair's_order": {"agree": 0, "disagree": 0, "too_close_to_tell": 3}}, "r²SCAN+rVV10 against rev-vdW-DF2": {"on_each_member's_sign": {"agree": 0, "disagree": 0, "too_close_to_tell": 3}, "on_each_pair's_order": {"agree": 0, "disagree": 0, "too_close_to_tell": 3}, "mean_difference": 0.0, "mean_absolute_difference_as_percent_of_the_mean_size": null, "mean_absolute_difference_in_changes_between_members_as_percent_of_their_mean_size": null}, "optB88-vdW against rev-vdW-DF2": {"on_each_member's_sign": {"agree": 0, "disagree": 0, "too_close_to_tell": 3}, "on_each_pair's_order": {"agree": 0, "disagree": 0, "too_close_to_tell": 3}, "mean_difference": 0.0, "mean_absolute_difference_as_percent_of_the_mean_size": null, "mean_absolute_difference_in_changes_between_members_as_percent_of_their_mean_size": null}, "RPBE against rev-vdW-DF2": {"on_each_member's_sign": {"agree": 0, "disagree": 0, "too_close_to_tell": 3}, "on_each_pair's_order": {"agree": 0, "disagree": 0, "too_close_to_tell": 3}, "mean_difference": 0.0, "mean_absolute_difference_as_percent_of_the_mean_size": null, "mean_absolute_difference_in_changes_between_members_as_percent_of_their_mean_size": null}}}]}